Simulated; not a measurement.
{"material": "Fm-3m HfO₂(110) on Pna2₁ ZnGeN₂(010)", "family": "junctions of semiconductors and insulators", "design": {"substrate": "ZnGeN2", "film": "HfO2 Fm-3m", "fit": 1}, "method": "One abrupt interface between two stoichiometric slabs in vacuum, at 0 K, with the film strained to the substrate. Indices are on the axes of each space group's standard setting. Each crystal was relaxed beforehand in r²SCAN+rVV10 in VASP. The learned potential PET-MAD ranked its faces and endings, and with D3 chose the arrangement, and but for magnetic metals and some other magnets set the film's thinning and inner displacements and each slab's far face, which DFT holds as they are. r²SCAN+rVV10 in our DFT code (PAW, 480 eV, dipole correction) relaxed up to 6 Å on each side of the interface, and the same atoms of each slab alone, for up to three pairs of endings. The values are those of the pair with the highest work of separation less the cost of its two cuts, which is the potential's less what the bare slabs gain in DFT. Band edges are those of the unstrained bulk crystals in HSE06, plus any spin–orbit shift from r²SCAN in VASP, lined up by the atoms' potentials in each slab's middle, and followed to the interface along any field there.", "check_against_measurements": {"summary": "The valence offsets were compared with published measurements on 103 pairs, whatever face was measured, and the conduction offsets on 40, many of them derived from measured gaps. They were 0.91 and 0.93 eV off (root mean square). Half of the valence offsets were within 0.38 eV, but 19 missed by over 1 eV, and the worst by 3.9 eV. Sorted afterwards, those with a face that is said to be made neutral by a partly filled plane, or with a warning of a field, did no better than predicting no change, and those with a gap of over 6 eV were about 1.2 eV off. The work and the dipole are unchecked. About a fifth of the library was added after this comparison: most of its magnets, ordered alloys and semimetals, every crystal of over 24 atoms, and those with Pr, Nd or a noble gas.", "properties": {"valence offset": {"bar": "missed, with a mean error in a change of 0.92 eV, against a bar of 0.35 and 1.76 for predicting no change", "least_change_taken_as_resolved": "0.95 eV"}, "conduction offset": {"bar": "missed, with a mean error in a change of 0.70 eV, against a bar of 0.35 and 1.42 for predicting no change", "least_change_taken_as_resolved": "0.95 eV"}}}, "known_limit": "Our DFT code often warns that a k-mesh, which is shifted off Γ, lacks the crystal's symmetry. For 107 bulk crystals with that warning, the HSE06 gaps were within 0.1 eV of VASP's. Its effect on the slabs is untested.", "warnings": ["Nothing tests how far the two crystals would react in time, or whether this interface could be grown. Other faces, endings or oxygen contents can give very different values."], "caution": "Some of these results are doubtful; see the notes after them.", "substrate": {"formula": "ZnGeN2", "space_group": "Pna2_1", "lattice_lengths_A": [5.439, 6.42, 5.182], "face": "(010)", "cells_in_the_ending": 1, "outer_planes_before_relaxing": "ZnGeN₂, ZnGeN₂ at 1.7 Å", "on_the_relaxed_bare_face": "each element's outermost atom lies at a depth of 0.0 Å for N, 0.3 Å for Zn and 0.4 Å for Ge", "hse06_gap_eV": 3.26, "r2scan_rvv10_gap_without_spin_orbit_coupling_eV": 2.27, "spin_orbit_coupling_included": true, "bare_ionisation_energy_eV": 6.96, "bare_electron_affinity_eV": 3.7}, "film": {"formula": "HfO2", "space_group": "Fm-3m", "lattice_lengths_A": [5.038, 5.038, 5.038], "face": "(110)", "cells_in_the_ending": 1, "outer_planes_before_relaxing": "HfO₂, HfO₂ at 1.8 Å", "on_the_relaxed_bare_face": "each element's outermost atom lies at a depth of 0.0 Å for O and 0.3 Å for Hf", "note": "The lattice lengths are the unstrained crystal's, and the bare levels the strained film's.", "hse06_gap_eV": 5.43, "r2scan_rvv10_gap_without_spin_orbit_coupling_eV": 4.29, "spin_orbit_coupling_included": true, "bare_ionisation_energy_eV": 6.84, "bare_electron_affinity_eV": 1.41}, "fit": "3 cells of HfO₂(110) on 2 of ZnGeN₂(010), with [001] along [001], in 56.4 Å² and 195 atoms; the film is strained by +2.9% and +1.8% in the plane and −1.7% along its normal", "values": {"valence_offset_eV": -1.73, "conduction_offset_eV": 0.44, "work_of_separation_J_per_m2": 1.64, "shortest_distance_across_A": 1.73, "interface_dipole_eV": -1.85, "alignment": "straddling (type I), with the lower conduction edge in ZnGeN₂ and the higher valence edge in ZnGeN₂"}, "standard_errors": {}, "definitions": {"valence_offset_eV": "The film's valence edge less the substrate's.", "conduction_offset_eV": "The film's conduction edge less the substrate's.", "work_of_separation_J_per_m2": "The energy to part the interface into two relaxed slabs, with the film still strained.", "shortest_distance_across_A": "The shortest distance between an atom of the substrate and one of the film.", "interface_dipole_eV": "How far joining raises the film's levels against the substrate's, from where a common vacuum level puts them."}, "search": ["the learned potential PET-MAD, with D3's dispersion, relaxed 32 placings of 2 pairs of endings, and has a work of separation of 1.64 J/m² for this one", "ZnGeN₂ ends, before relaxing and in one cell of its face, in ZnGeN₂, ZnGeN₂ at 1.7 Å", "HfO₂ ends, before relaxing and in one cell of its face, in HfO₂, HfO₂ at 1.8 Å"], "other_endings": ["in the same DFT with ZnGeN₂ ending in another arrangement of the same planes, which ranks 0.08 J/m² behind: valence offset −1.20 eV, conduction offset +0.97 eV, dipole −1.28 eV and work of separation 1.61 J/m², with a bare ionisation energy of 6.92 eV for ZnGeN₂ and O–Ge nearest across (its joined cell's furthest atom, of O, moved 1.16 Å; less sure, for the start of a reaction or of mixing)"], "bonding": "shortest distance across 1.73 Å (O–Ge, the film's atom first); contacts within 1.17 times their covalent radii and 0.7 Å of both atoms' shortest: O–Ge 3.5 per nm² at 1.73–1.84 Å, Hf–N 3.5 per nm² at 2.18–2.20 Å, O–Zn 1.8 per nm² at 2.19 Å, Hf–Zn 1.8 per nm² at 2.87 Å", "structure": {"cell_A": [[5.182, 0.0, 0.0], [0.0, 10.878, 0.0], [0.0, 0.0, 51.2]], "symbols": "N Ge Zn N N Zn Ge N N Ge Zn N N Zn Ge N N Ge Zn N N Zn Ge N N Ge Zn N N Zn Ge N N Ge Zn N N Zn Ge N N Ge Zn N N Zn Ge N N Ge Zn N N Zn Ge N N Ge Zn N N Zn Ge N N Ge Zn N N Zn Ge N N Ge Zn N N Zn Ge N N Ge Zn N N Zn Ge N N Ge Zn N N Zn Ge N Hf O O Hf O O Hf O O Hf O O Hf O O Hf O O Hf O O Hf O O Hf O O Hf O O Hf O O Hf O O Hf O O Hf O O Hf O O Hf O O Hf O O Hf O O Hf O O Hf O O Hf O O Hf O O Hf O O Hf O O Hf O O Hf O O Hf O O Hf O O Hf O O Hf O O Hf O O Hf O O Hf O O", "substrate_atoms": 96, "positions_from_the_learned_potential_A": [[3.16, 2.27, 6.65], [2.5, 0.71, 7.09], [5.03, 2.15, 6.95], [0.75, 0.41, 6.93], [3.33, 5.06, 8.3], [2.58, 3.21, 8.34], [0.01, 5.02, 8.4], [0.55, 3.25, 8.5], [0.55, 0.53, 9.92], [5.17, 2.31, 10.02], [2.59, 0.46, 10.06], [3.31, 2.37, 10.1], [0.73, 3.08, 11.53], [0.0, 4.99, 11.61], [2.59, 3.14, 11.62], [3.15, 4.91, 11.72], [3.15, 2.19, 13.13], [2.59, 0.42, 13.22], [0.0, 2.27, 13.23], [0.73, 0.36, 13.32], [3.32, 5.08, 14.74], [2.6, 3.17, 14.82], [5.18, 5.02, 14.83], [0.56, 3.25, 14.93], [0.56, 0.53, 16.34], [5.18, 2.3, 16.43], [2.6, 0.45, 16.44], [3.32, 2.36, 16.53], [0.73, 3.08, 17.95], [0.0, 4.99, 18.03], [2.59, 3.14, 18.04], [3.15, 4.91, 18.14], [3.15, 2.19, 19.55], [2.59, 0.42, 19.65], [5.18, 2.28, 19.64], [0.73, 0.38, 19.7], [3.32, 5.1, 21.22], [2.58, 3.19, 21.24], [0.01, 5.03, 21.27], [0.55, 3.26, 21.3], [0.58, 0.56, 22.68], [5.16, 2.33, 22.82], [2.59, 0.46, 22.91], [3.31, 2.3, 22.88], [0.71, 3.14, 24.26], [0.03, 4.98, 24.4], [2.51, 3.08, 24.35], [3.25, 4.7, 24.76], [3.16, 7.71, 6.65], [2.5, 6.15, 7.09], [5.03, 7.59, 6.95], [0.75, 5.84, 6.93], [3.33, 10.5, 8.3], [2.58, 8.65, 8.34], [0.01, 10.46, 8.4], [0.55, 8.69, 8.5], [0.55, 5.97, 9.92], [5.17, 7.75, 10.02], [2.59, 5.9, 10.06], [3.31, 7.81, 10.1], [0.73, 8.52, 11.53], [0.0, 10.43, 11.61], [2.59, 8.58, 11.62], [3.15, 10.35, 11.72], [3.15, 7.63, 13.13], [2.59, 5.86, 13.22], [0.0, 7.71, 13.23], [0.73, 5.8, 13.32], [3.32, 10.52, 14.74], [2.6, 8.61, 14.82], [5.18, 10.46, 14.83], [0.56, 8.69, 14.93], [0.56, 5.97, 16.34], [5.18, 7.74, 16.43], [2.6, 5.89, 16.44], [3.32, 7.8, 16.53], [0.73, 8.52, 17.95], [0.0, 10.43, 18.03], [2.59, 8.58, 18.04], [3.15, 10.35, 18.14], [3.15, 7.63, 19.55], [2.6, 5.85, 19.68], [5.18, 7.69, 19.62], [0.74, 5.8, 19.74], [3.32, 10.51, 21.16], [2.59, 8.59, 21.23], [5.18, 10.46, 21.19], [0.55, 8.69, 21.27], [0.6, 5.99, 22.78], [0.0, 7.75, 22.8], [2.66, 5.87, 23.11], [3.32, 7.81, 22.93], [0.73, 8.64, 24.2], [5.05, 10.32, 24.12], [2.53, 8.76, 24.34], [3.19, 10.47, 24.7], [3.23, 7.5, 44.21], [4.54, 5.69, 44.49], [2.12, 5.68, 44.55], [0.7, 5.68, 42.99], [1.82, 7.5, 42.76], [4.48, 3.87, 42.66], [3.82, 3.87, 40.69], [0.21, 5.69, 40.92], [2.85, 5.68, 40.74], [1.2, 5.68, 39.06], [2.48, 3.87, 39.06], [5.09, 7.5, 39.06], [3.79, 3.87, 37.31], [5.07, 5.68, 37.31], [2.5, 5.68, 37.31], [1.2, 5.68, 35.56], [2.48, 3.87, 35.56], [5.09, 3.87, 35.56], [3.79, 3.87, 33.81], [5.07, 5.68, 33.81], [2.5, 5.68, 33.81], [1.2, 5.68, 32.06], [2.48, 3.87, 32.06], [5.09, 3.87, 32.06], [3.78, 3.89, 30.3], [4.85, 5.67, 30.36], [2.33, 5.65, 30.19], [1.29, 5.51, 28.37], [2.56, 3.48, 28.36], [5.17, 3.91, 28.55], [3.9, 3.91, 26.74], [0.2, 5.59, 26.51], [3.04, 5.68, 27.46], [3.23, 0.25, 44.21], [4.54, 9.31, 44.49], [2.12, 9.31, 44.55], [0.7, 9.31, 42.99], [1.82, 0.24, 42.76], [4.48, 7.5, 42.66], [3.82, 7.49, 40.69], [0.21, 9.31, 40.92], [2.85, 9.31, 40.74], [1.2, 9.31, 39.06], [2.48, 7.5, 39.06], [5.09, 0.24, 39.06], [3.79, 7.5, 37.31], [5.07, 9.31, 37.31], [2.5, 9.31, 37.31], [1.2, 9.31, 35.56], [2.48, 7.5, 35.56], [5.09, 7.5, 35.56], [3.79, 7.5, 33.81], [5.07, 9.31, 33.81], [2.5, 9.31, 33.81], [1.2, 9.31, 32.06], [2.48, 7.5, 32.06], [5.09, 7.5, 32.06], [3.78, 7.44, 30.32], [4.92, 9.23, 30.29], [2.28, 9.56, 30.28], [1.07, 9.36, 28.58], [2.97, 8.03, 28.5], [0.4, 7.37, 28.58], [4.16, 7.37, 26.95], [4.93, 9.39, 26.9], [2.78, 7.73, 25.7], [3.23, 3.87, 44.21], [4.54, 2.06, 44.49], [2.12, 2.06, 44.55], [0.7, 2.06, 42.99], [1.82, 3.87, 42.76], [4.48, 0.25, 42.66], [3.82, 0.24, 40.69], [0.21, 2.06, 40.92], [2.85, 2.06, 40.74], [1.2, 2.06, 39.06], [2.48, 0.24, 39.06], [5.09, 3.87, 39.06], [3.79, 0.25, 37.31], [5.07, 2.06, 37.31], [2.5, 2.06, 37.31], [1.2, 2.06, 35.56], [2.48, 0.24, 35.56], [5.09, 0.24, 35.56], [3.79, 0.25, 33.81], [5.07, 2.06, 33.81], [2.5, 2.06, 33.81], [1.2, 2.06, 32.06], [2.48, 0.24, 32.06], [5.09, 0.24, 32.06], [3.77, 0.23, 30.4], [4.96, 2.12, 30.31], [2.37, 1.88, 30.27], [1.03, 2.0, 28.59], [2.3, 0.22, 27.96], [5.01, 0.24, 28.7], [3.84, 0.38, 26.68], [5.09, 1.99, 26.89], [2.88, 2.22, 25.91]], "relaxed_positions_A": [[3.16, 2.27, 6.65], [2.5, 0.71, 7.09], [5.03, 2.15, 6.95], [0.75, 0.41, 6.93], [3.33, 5.06, 8.3], [2.58, 3.21, 8.34], [0.01, 5.02, 8.4], [0.55, 3.25, 8.5], [0.55, 0.53, 9.92], [5.17, 2.31, 10.02], [2.59, 0.46, 10.06], [3.31, 2.37, 10.1], [0.73, 3.08, 11.53], [0.0, 4.99, 11.61], [2.59, 3.14, 11.62], [3.15, 4.91, 11.72], [3.15, 2.19, 13.13], [2.59, 0.42, 13.22], [0.0, 2.27, 13.23], [0.73, 0.36, 13.32], [3.32, 5.08, 14.74], [2.6, 3.17, 14.82], [5.18, 5.02, 14.83], [0.56, 3.25, 14.93], [0.56, 0.53, 16.34], [5.18, 2.3, 16.43], [2.6, 0.45, 16.44], [3.32, 2.36, 16.53], [0.73, 3.08, 17.95], [0.0, 4.99, 18.03], [2.59, 3.14, 18.04], [3.15, 4.91, 18.14], [3.15, 2.19, 19.55], [2.59, 0.42, 19.64], [5.18, 2.28, 19.64], [0.73, 0.38, 19.71], [3.32, 5.1, 21.22], [2.58, 3.19, 21.23], [0.01, 5.02, 21.26], [0.55, 3.25, 21.31], [0.58, 0.56, 22.7], [5.16, 2.33, 22.84], [2.59, 0.45, 22.9], [3.3, 2.3, 22.9], [0.7, 3.14, 24.3], [0.04, 5.01, 24.36], [2.5, 3.09, 24.36], [3.27, 4.69, 24.78], [3.16, 7.71, 6.65], [2.5, 6.15, 7.09], [5.03, 7.59, 6.95], [0.75, 5.84, 6.93], [3.33, 10.5, 8.3], [2.58, 8.65, 8.34], [0.01, 10.46, 8.4], [0.55, 8.69, 8.5], [0.55, 5.97, 9.92], [5.17, 7.75, 10.02], [2.59, 5.9, 10.06], [3.31, 7.81, 10.1], [0.73, 8.52, 11.53], [0.0, 10.43, 11.61], [2.59, 8.58, 11.62], [3.15, 10.35, 11.72], [3.15, 7.63, 13.13], [2.59, 5.86, 13.22], [0.0, 7.71, 13.23], [0.73, 5.8, 13.32], [3.32, 10.52, 14.74], [2.6, 8.61, 14.82], [5.18, 10.46, 14.83], [0.56, 8.69, 14.93], [0.56, 5.97, 16.34], [5.18, 7.74, 16.43], [2.6, 5.89, 16.44], [3.32, 7.8, 16.53], [0.73, 8.52, 17.95], [0.0, 10.43, 18.03], [2.59, 8.58, 18.04], [3.15, 10.35, 18.14], [3.15, 7.63, 19.55], [2.6, 5.85, 19.67], [5.18, 7.69, 19.62], [0.73, 5.8, 19.74], [3.32, 10.51, 21.16], [2.59, 8.59, 21.23], [5.18, 10.46, 21.19], [0.55, 8.69, 21.28], [0.6, 6.0, 22.76], [-0.0, 7.76, 22.8], [2.66, 5.87, 23.09], [3.31, 7.81, 22.94], [0.69, 8.59, 24.26], [5.05, 10.3, 24.12], [2.5, 8.74, 24.34], [3.18, 10.46, 24.72], [3.24, 7.5, 44.18], [4.55, 5.69, 44.46], [2.13, 5.69, 44.52], [0.72, 5.69, 42.96], [1.84, 7.5, 42.73], [4.5, 3.88, 42.63], [3.84, 3.87, 40.66], [0.23, 5.69, 40.88], [2.86, 5.69, 40.7], [1.21, 5.69, 39.03], [2.49, 3.87, 39.03], [5.11, 7.5, 39.03], [3.8, 3.88, 37.28], [5.09, 5.69, 37.28], [2.52, 5.69, 37.28], [1.21, 5.69, 35.53], [2.49, 3.87, 35.53], [5.11, 3.88, 35.53], [3.8, 3.88, 33.78], [5.09, 5.69, 33.78], [2.52, 5.69, 33.78], [1.21, 5.69, 32.03], [2.49, 3.87, 32.03], [5.11, 3.88, 32.03], [3.79, 3.92, 30.24], [4.81, 5.68, 30.37], [2.29, 5.66, 30.16], [1.39, 5.54, 28.28], [2.65, 3.49, 28.35], [5.27, 3.94, 28.54], [3.98, 3.89, 26.7], [0.3, 5.62, 26.45], [3.18, 5.67, 27.47], [3.24, 0.25, 44.18], [4.55, 9.32, 44.46], [2.13, 9.31, 44.52], [0.72, 9.31, 42.96], [1.84, 0.25, 42.73], [4.5, 7.5, 42.63], [3.84, 7.5, 40.66], [0.23, 9.32, 40.88], [2.86, 9.31, 40.7], [1.21, 9.32, 39.03], [2.49, 7.5, 39.03], [5.11, 0.25, 39.03], [3.8, 7.5, 37.28], [5.09, 9.31, 37.28], [2.52, 9.31, 37.28], [1.21, 9.32, 35.53], [2.49, 7.5, 35.53], [5.11, 7.5, 35.53], [3.8, 7.5, 33.78], [5.09, 9.31, 33.78], [2.52, 9.31, 33.78], [1.21, 9.32, 32.03], [2.49, 7.5, 32.03], [5.11, 7.5, 32.03], [3.79, 7.46, 30.26], [4.94, 9.23, 30.26], [2.32, 9.52, 30.28], [1.12, 9.35, 28.57], [2.98, 8.02, 28.45], [0.41, 7.36, 28.57], [4.25, 7.38, 26.88], [4.98, 9.41, 26.92], [2.78, 7.74, 25.73], [3.24, 3.88, 44.18], [4.55, 2.06, 44.46], [2.13, 2.06, 44.52], [0.72, 2.06, 42.96], [1.84, 3.87, 42.73], [4.5, 0.25, 42.63], [3.84, 0.25, 40.66], [0.23, 2.07, 40.88], [2.86, 2.06, 40.7], [1.21, 2.06, 39.03], [2.49, 0.25, 39.03], [5.11, 3.88, 39.03], [3.8, 0.25, 37.28], [5.09, 2.06, 37.28], [2.52, 2.06, 37.28], [1.21, 2.06, 35.53], [2.49, 0.25, 35.53], [5.11, 0.25, 35.53], [3.8, 0.25, 33.78], [5.09, 2.06, 33.78], [2.52, 2.06, 33.78], [1.21, 2.06, 32.03], [2.49, 0.25, 32.03], [5.11, 0.25, 32.03], [3.79, 0.24, 30.33], [4.94, 2.14, 30.28], [2.37, 1.89, 30.26], [1.07, 2.03, 28.58], [2.43, 0.21, 28.03], [5.14, 0.25, 28.74], [3.84, 0.39, 26.63], [5.14, 1.97, 26.88], [2.9, 2.21, 25.93]], "largest_force_eV_per_A": 0.072}, "notes_on_the_results": {"warnings": ["The joined cell has rearranged, moving an atom of O in HfO₂ by 1.9 Å, and another search could end elsewhere.", "The crystals have begun to react or mix, and the values include that. These atoms have lost at least half of their shortest bonds to their own crystal, and are bonded to the other: 1 O of HfO₂ (from Hf to Ge)."]}, "run_times": ["structure search with the learned potential PET-MAD and D3 (195 atoms): 709 s on 16 vCPUs (AMD EPYC).", "r²SCAN+rVV10 potentials and edges of a bulk crystal in our DFT code, 2 runs (3 to 16 atoms): 7 to 10 s each on 16 vCPUs (AMD EPYC, Intel Xeon).", "HSE06 band edges of a bulk crystal in our DFT code, 2 runs (3 to 16 atoms): 8 to 16 s each on 16 vCPUs (AMD EPYC, Intel Xeon).", "r²SCAN+rVV10 relaxation of a slab in our DFT code, 5 runs (96 to 195 atoms): 108 to 1,769 s each on 16 vCPUs (AMD EPYC, Intel Xeon).", "r²SCAN+rVV10 single point of a slab in our DFT code, 5 runs (96 to 195 atoms): 44 to 368 s each on 16 vCPUs (AMD EPYC, Intel Xeon)."]}